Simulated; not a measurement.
{"material": "amorphous Si₉₀Ta₁₀ oxynitride with 40% N", "family": "silicate, aluminate and oxynitride glasses", "design": {"Al": 0, "Mg": 0, "Sr": 0, "La": 0, "Y": 0, "Sc": 0, "Ta": 10, "Ti": 0, "nitrogen": 40}, "nominal_atomic_percent": {"Si": 33.23, "Ta": 3.69, "O": 37.85, "N": 25.23}, "method": "One small cell of this glass, which a learned potential quenched from the melt. r²SCAN in the DFT code relaxed the atoms without spin, in a cell whose volume the potential had set, and HSE06 was run on the result. A gap lies between a cell's highest filled and lowest empty levels at Γ, so tail and defect states count. The formation energy is from the elements' crystals and O₂ and N₂ molecules, with no correction. The quench is many orders of magnitude faster than any real melt's, and the glass has no hydrogen or pores, so a deposited film may be denser or lighter. This composition may crystallise, unmix or lose nitrogen when it is really melted.", "check_against_measurements": "None of these values has been checked against measurements.", "atoms_in_the_cell": {"N": 19, "O": 29, "Si": 25, "Ta": 3}, "shows_crystalline_order": false, "formation_energy_ev_per_atom": -2.056, "r2scan_gap_ev": 2.137, "hse06_gap_ev": 3.128, "relaxation": {"converged": true, "steps": 9, "energy_change_ev": -0.227, "largest_force_left_ev_per_angstrom": 0.02}, "structure_from_the_learned_potential": {"cubic_cell_side_angstrom": 9.983, "positions_angstrom": {"N": [[5.506, 2.111, 1.246], [5.815, 9.539, 2.859], [8.272, 3.824, 2.566], [1.892, 5.526, 5.713], [9.907, 6.313, 3.566], [3.838, 7.54, 9.006], [4.843, 6.964, 1.803], [3.964, 9.727, 5.034], [5.11, 2.252, 7.269], [0.488, 4.553, 0.871], [2.307, 7.976, 4.46], [5.419, 7.229, 4.533], [7.785, 0.494, 0.916], [6.605, 0.434, 5.536], [1.453, 0.823, 3.996], [1.033, 4.511, 8.014], [3.444, 4.307, 1.245], [5.208, 9.264, 0.217], [0.099, 1.71, 1.772]], "O": [[5.443, 2.046, 3.966], [6.415, 6.733, 9.571], [3.963, 4.785, 7.881], [9.781, 0.531, 8.74], [0.051, 2.145, 6.747], [6.549, 4.404, 8.292], [9.607, 4.02, 5.037], [1.54, 3.442, 3.056], [3.724, 7.276, 6.552], [9.581, 8.866, 2.305], [5.443, 9.46, 7.562], [8.981, 9.842, 6.354], [7.506, 5.516, 4.501], [3.418, 2.608, 9.317], [5.528, 4.693, 5.862], [8.631, 2.793, 9.872], [2.519, 5.796, 2.909], [8.739, 5.762, 8.978], [1.356, 6.645, 9.149], [2.885, 1.67, 1.761], [8.359, 0.786, 3.651], [1.513, 9.816, 6.489], [2.6, 2.576, 6.717], [7.431, 7.294, 2.461], [8.292, 8.317, 4.565], [7.338, 1.175, 8.214], [5.321, 4.643, 3.005], [7.016, 6.57, 6.933], [3.235, 0.354, 8.333]], "Si": [[6.051, 0.329, 1.259], [6.17, 0.873, 7.136], [5.09, 7.496, 0.18], [1.549, 6.457, 4.32], [0.195, 0.595, 7.114], [2.173, 9.713, 4.943], [4.155, 5.495, 2.241], [5.305, 3.982, 7.318], [7.214, 5.895, 8.439], [3.846, 2.637, 0.872], [3.522, 1.899, 7.863], [0.321, 5.364, 9.271], [8.866, 7.674, 3.182], [8.418, 1.219, 9.404], [4.315, 9.176, 8.694], [1.546, 1.797, 2.728], [5.367, 0.425, 4.336], [1.854, 4.526, 1.894], [9.009, 0.428, 2.174], [8.111, 9.869, 5.022], [5.925, 7.777, 2.937], [6.358, 6.063, 5.498], [3.947, 7.99, 5.135], [8.882, 4.89, 3.911], [9.368, 3.231, 1.282]], "Ta": [[1.097, 3.735, 6.329], [2.702, 6.164, 7.759], [6.347, 3.117, 2.745]]}}, "structure_relaxed_by_dft": {"cubic_cell_side_angstrom": 9.983, "positions_angstrom": {"N": [[5.499, 2.146, 1.256], [5.84, 9.549, 2.873], [8.256, 3.807, 2.575], [1.869, 5.558, 5.761], [9.893, 6.309, 3.592], [3.837, 7.553, 8.995], [4.858, 6.989, 1.787], [3.977, 9.727, 5.036], [5.127, 2.243, 7.282], [0.466, 4.56, 0.862], [2.297, 8.006, 4.471], [5.415, 7.226, 4.517], [7.796, 0.527, 0.96], [6.629, 0.423, 5.558], [1.479, 0.857, 4.013], [1.045, 4.414, 8.038], [3.407, 4.357, 1.209], [5.237, 9.281, 0.208], [0.106, 1.711, 1.774]], "O": [[5.511, 2.046, 3.98], [6.421, 6.734, 9.553], [3.977, 4.764, 7.899], [9.79, 0.54, 8.759], [0.015, 2.108, 6.712], [6.554, 4.408, 8.271], [9.596, 4.035, 5.069], [1.533, 3.463, 3.049], [3.762, 7.274, 6.548], [9.59, 8.861, 2.316], [5.436, 9.463, 7.574], [8.978, 9.769, 6.395], [7.477, 5.478, 4.493], [3.421, 2.619, 9.303], [5.501, 4.696, 5.856], [8.63, 2.809, 9.867], [2.502, 5.821, 2.894], [8.748, 5.759, 8.913], [1.347, 6.605, 9.066], [2.883, 1.718, 1.745], [8.422, 0.768, 3.7], [1.51, 9.815, 6.499], [2.611, 2.528, 6.695], [7.441, 7.287, 2.443], [8.284, 8.309, 4.553], [7.334, 1.161, 8.257], [5.255, 4.641, 2.976], [7.008, 6.567, 6.907], [3.233, 0.365, 8.341]], "Si": [[6.073, 0.323, 1.267], [6.188, 0.85, 7.163], [5.096, 7.512, 0.15], [1.536, 6.484, 4.365], [0.183, 0.572, 7.13], [2.183, 9.743, 4.961], [4.109, 5.545, 2.21], [5.316, 3.969, 7.308], [7.209, 5.902, 8.408], [3.822, 2.677, 0.854], [3.53, 1.895, 7.857], [0.313, 5.344, 9.236], [8.868, 7.676, 3.178], [8.439, 1.224, 9.423], [4.299, 9.183, 8.696], [1.551, 1.808, 2.726], [5.392, 0.421, 4.363], [1.828, 4.55, 1.892], [9.03, 0.428, 2.21], [8.134, 9.85, 5.05], [5.944, 7.779, 2.935], [6.343, 6.057, 5.492], [3.943, 7.99, 5.13], [8.871, 4.866, 3.928], [9.352, 3.223, 1.294]], "Ta": [[1.082, 3.679, 6.36], [2.706, 6.128, 7.683], [6.312, 3.149, 2.72]]}}, "run_times": ["a learned potential's quench at 7 K/ps in LAMMPS, 4 melts to a run, 4 runs (398 to 401 atoms): 3,224 to 5,412 s each on 4 vCPUs (AMD EPYC, Intel Xeon).", "a learned potential's quench of 6 small cells in LAMMPS (81 atoms): 264 s on 4 vCPUs (AMD EPYC).", "r²SCAN relaxation, 6 runs (76 to 84 atoms): 23 to 86 s each on 16 vCPUs (AMD EPYC, Intel Xeon).", "r²SCAN single point, 6 runs (76 to 84 atoms): 5 to 22 s each on 16 vCPUs (AMD EPYC, Intel Xeon).", "HSE06 single point, 6 runs (76 to 84 atoms): 10 to 24 s each on 16 vCPUs (AMD EPYC, Intel Xeon)."]}